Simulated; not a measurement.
{"formula": "La5Ni6Al11", "space_group": "Cmmm", "property": "Bader charges", "method": {"name": "r²SCAN, with Bader's analysis of the density", "program": "our DFT code", "known_error": "In our tests on over 100 crystals, our DFT code's and VASP's mean charges of an element differed by 0.01 e in the median, and by about 0.3 e at most, in perchlorates, where our DFT code's match a calculation with all the electrons."}, "notes": ["Sites are numbered by element in the order of the structure's list, and are given only where an element's atoms differ by 0.05 e or more.", "A Bader charge is not an oxidation state: in a salt it's usually smaller, and in an alloy it also counts how the atoms share the space.", "Our own script averages the atoms' charges, and gives any maximum of the density on a bond between two like atoms of a non-metal or metalloid to those atoms.", "Electrons between the atoms, as in an electride, count as an atom's unless the density has a maximum there."], "values": {"mean_charges_e": {"La": 1.27, "Ni": -1.92, "Al": 0.47}, "charges_of_unlike_sites_e": {"La1": 1.4, "La2": 1.24, "Ni1": -1.77, "Ni2": -2.0, "Al1": 1.05, "Al2": 0.12, "Al3": 0.62, "Al4": 0.54, "Al5": 0.39}, "mean_basin_volumes_Å3": {"La": 21.8, "Ni": 21.9, "Al": 15.4}}, "structure": {"cell": {"a": 13.814, "b": 14.17, "c": 4.19}, "sites": [["La", "2a", 0, 0, 0], ["La", "8q", 0.1428, 0.3249, 0.5], ["Ni", "4i", 0, 0.4102, 0], ["Ni", "8q", 0.0893, 0.1364, 0.5], ["Al", "2c", 0.5, 0, 0.5], ["Al", "4g", 0.3387, 0, 0], ["Al", "4h", 0.199, 0, 0.5], ["Al", "4i", 0, 0.2185, 0], ["Al", "8p", 0.1859, 0.1394, 0]], "relaxed_in": "r²SCAN", "starting_structure": "a guess, made by putting other elements into another crystal's structure, and relaxing or resizing it with learned potentials"}, "ground_state": {"method": "r²SCAN", "program": "our DFT code", "energy_above_hull_meV_per_atom": 65, "magnetic_order": "none"}, "run_times": {"this_property": ["Our DFT code, r²SCAN single point with Bader charges (22 atoms, 216 k-points): 29 s on 16 vCPUs (Intel Xeon)."]}}